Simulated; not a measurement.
{"formula": "BaAu5In2", "space_group": "Pnma", "property": "orbital make-up of the electronic states", "method": {"name": "r²SCAN, with Löwdin's projections of the states", "program": "our DFT code", "known_error": "In our tests on 61 crystals, our DFT code and VASP agreed within 0.05 eV on a centre and 1 point on a share nine times in ten, but another choice of orbitals often changes a share by 10 to 60% of itself, and typically moves a centre by 0.1 eV, or by 0.3 for an early metal's d and 0.7 for a metal's p."}, "notes": ["Our DFT code projects the states on free atoms' orbitals, made orthogonal by Löwdin's method, and our own script averages over energy, so counts and shares are approximate.", "A shell's centre is the mean energy of the middle 80% of its filled states, over all its element's atoms, and its marks are the means around their 10% and 90% points. Its count includes its share of the bonds, so a formally empty shell has one too.", "Energies are from the Fermi level, and states are counted down to −12 eV, or −17 for Ba 5p, In 5s and In 5p. A shell may have gaps between its marks, so its centre is a mean and needn't be a level. Weight in a distant band can pull a mark far out, and the centre too.", "Densities of states are of both spins, and are converged to about 5%, except beside narrow peaks and in dips. Those at the Fermi level are averaged over about 0.1 eV, so beside a steep edge they take in its tail.", "The rest of the states lies in shells that aren't named, such as most elements' outer s, or in no orbital, as between the atoms. Most metals' empty p shells aren't projected on, so their neighbours' counts and shares take in part of that weight.", "The empty d shell of Ba is projected on for the shares, and not for the counts.", "The d shell of Ba is wide enough to take in part of the neighbours' states, so its weight at the Fermi level can be too high.", "These states are calculated without spin–orbit coupling, which would split Au 5d, Ba 5p and In 5p."], "caution": "The crystal's structure or ground state is in some doubt; see the notes after the results.", "values": {"filled_shells": {"Ba 5p": {"electrons_per_atom": 6.0, "centre_eV": -13.94, "lower_mark_eV": -14.0, "upper_mark_eV": -13.7}, "Au 5d": {"electrons_per_atom": 9.7, "centre_eV": -4.56, "lower_mark_eV": -6.0, "upper_mark_eV": -3.2}, "In 5s": {"electrons_per_atom": 1.4, "centre_eV": -5.97, "lower_mark_eV": -8.8, "upper_mark_eV": -1.2}, "In 5p": {"electrons_per_atom": 2.5, "centre_eV": -3.57, "lower_mark_eV": -7.1, "upper_mark_eV": -0.5}}, "states_at_the_fermi_level_per_eV_per_atom": 0.35, "mean_states_per_eV_per_atom_in_ranges_from_the_fermi_level": {"−1.5 to 0 eV": 0.32, "−0.3 to 0 eV": 0.32, "0 to 0.3 eV": 0.38, "0 to 1.5 eV": 0.34}, "shares_at_the_fermi_level_percent": {"In 5p": 38, "Ba 5d": 16, "Au 5d": 13, "In 5s": 7, "the rest": 26}, "states_at_the_fermi_level_per_eV_per_atom_of_its_element": {"Ba 5d": 0.44, "Au 5d": 0.073, "In 5s": 0.097, "In 5p": 0.53}}, "structure": {"cell": {"a": 9.284, "b": 7.373, "c": 10.715}, "sites": [["Ba", "4c", 0.2448, 0.25, 0.1195], ["Au", "4c", 0.1918, 0.25, 0.7365], ["Au", "8d", 0.0662, 0.5493, 0.3464], ["Au", "8d", 0.1161, 0.5582, 0.8843], ["In", "4c", 0.1273, 0.25, 0.4809], ["In", "4c", 0.4431, 0.25, 0.6063]], "relaxed_in": "r²SCAN", "starting_structure": "a guess, made by putting other elements into another crystal's structure, and relaxing or resizing it with learned potentials"}, "ground_state": {"method": "r²SCAN", "program": "our DFT code", "energy_above_hull_meV_per_atom": 0, "magnetic_order": "none"}, "notes_on_the_results": {"notes": ["Within 1.5 eV of the Fermi level the density of states, per eV and atom and averaged over about 0.1 eV, is highest (0.43) at +0.30 eV. Within 1.5 eV of the Fermi level it is lowest (0.22) at +1.35 eV.", "The remaining notes are on the crystal's structure and ground state.", "Learned potentials relaxed some other structures of this formula and put them higher, and DFT didn't calculate them, so one may still be lower."]}, "run_times": {"this_property": ["Our DFT code, r²SCAN single point with density of states, 2 runs (32 atoms, 80 k-points, 378-point k-mesh for the density of states): 4.1 to 5.9 min each on 16 vCPUs (Intel Xeon).", "Of these, the runs added for the analysis of the shells (methods run: r²SCAN) used 94 vCPU-minutes.", "Of these, the runs added for the analysis of the Fermi level (methods run: r²SCAN) used 65 vCPU-minutes.", "A calculation may also rest on runs that weren't added for it."]}}